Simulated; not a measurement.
{"property": "the segregation of a surface solute to a step, and its effect on the step's energy", "crystal": "fcc Cu", "terrace": "(111)", "step": "the A step (close-packed, with a square microfacet)", "guest": "Mg", "series": ["Solutes at the A step (close-packed, with a square microfacet) on Cu(111), by the guest", "Mg as a solute at steps, by the surface and its step"], "method": "Plane-wave PAW DFT in VASP 6.6.1, in r²SCAN+rVV10, PBEsol and RPBE, with the datasets Mg and Cu (made for PBE), a cutoff of 400 eV and 0.3 eV of first-order Methfessel–Paxton smearing, from which the energies are extrapolated to none. In rVV10, b is 11.95. PBEsol relaxed the atoms, keeping their symmetry, until no force passed 0.019 eV/Å, with rough real-space projectors and 8 k-points in the whole zone. Each method's energy is a single point on that structure, stretched to the method's own bulk lattice, on 21 k-points in PBEsol and as dense a mesh in the others. The runs have no spin. There is no spin–orbit, zero-point or thermal term. No reconstruction was tried, though some real faces and edges have one. The slab is a (557) vicinal face of 84 atoms, about 5 layers thick with its lowest 42 atoms held, whose terraces are 12.4 Å wide. It has one guest in each 7.6 Å along the steps. All sites share that cell and k-mesh, and the single points have a dipole correction.", "definitions": "The guest took the place of one Cu atom in the top layer: in the terrace's middle, in the step's edge, or in its foot, which is the lower terrace's first bare row. It was also added against the step, where the next row would begin, and in each sort of hollow in the terrace's middle. Those slabs have one more Cu atom, which is counted at the bulk metal's energy, as if it came from a kink. Deeper sites, kinks and pairs of guests weren't tried, and any of them may lie lower. The binding is the lowest energy in the terrace's middle less the lowest at the step, so a positive one means that the guest gathers at steps. The ratio of occupancies is the Boltzmann factor of that alone, for dilute guests in equilibrium. The change in the step's energy is for moving one guest from the terraces to each 7.6 Å of step. Distances are PBEsol's, with the edge and the terrace's plane taken at the unrelaxed sites, and neighbours' coordinates are along the step, across it towards the lower terrace, and up from the terrace. A change in the work function is from the clean slab's, is converged only to about 0.04 eV, and is left out where a run's density hadn't settled enough for that.", "known_errors": "This method missed our check against 30 observations of whether a guest gathers at steps, which asked it to beat always guessing steps. The sign of r²SCAN+rVV10's binding was right in 27 of the 29 that it was run on, and PBEsol's and RPBE's in 28 of 30, exactly as many as by that guess. Every wrong sign was that of a binding within about 0.06 eV of zero, and r²SCAN+rVV10's for Fe in Pt compared unlike magnetic states. The test is weak: only two of the observed guests stay on terraces, several were seen as rows and not as single atoms, and it doesn't test the binding's size. Those counts are for our usual k-mesh. On a denser one, r²SCAN+rVV10's binding of S on Cu(100) goes from just under zero to 0.02 eV, which makes that sign wrong too. The cell's size is the largest numerical error that we found. In PBEsol tests of guests on Cu, Mo and Ru, terraces about 1.5 times as wide moved the binding by 0.01 to 0.12 eV, which is 5 to 40% of those over 0.1 eV. From five to seven layers, that of Cu in Mo ranged from 0.30 to 0.35 eV. From five to eight, that of In in Cu fell from 0.13 to 0.09 eV, though on a denser k-mesh only from 0.11 to 0.10. Denser meshes moved four guests' bindings by at most 0.02 eV (17%), but that of S on a thinner slab of Cu(100) from 0.03 to 0.06 eV. For 40 guests on Cu and Ag that we chose for their sensitivity to the mesh, one 1.4 times as dense each way as our usual one moved the bindings by a median of 0.03 eV and by at most 0.05 eV, and those over 0.1 eV by 4 to 30%. On Al, a mesh 1.7 times as dense each way as our usual one moved them by up to 0.05 eV, which took that of Ag from 0.25 to 0.20 eV (20%). Relaxing in each method moved those of In and O on Cu, which have no spin, by under 0.01 eV (5%). In r²SCAN+rVV10 it lowered that of Mo in Cu, whose moment differs between methods, by 0.03 eV (19%). Randomly moved starts found no lower site in four cases.", "binding_to_the_step_eV": {"r²SCAN+rVV10": 0.21, "PBEsol": 0.21}, "energies_relative_to_that_in_the_terrace_eV": {"in the edge": {"r²SCAN+rVV10": -0.21, "PBEsol": -0.21, "RPBE": -0.1}, "in the foot": {"PBEsol": 0.13, "RPBE": 0.03}, "added against the step": {"RPBE": 0.02}, "added on the terrace": {"r²SCAN+rVV10": 0.37, "PBEsol": 0.4, "RPBE": 0.48}}, "lowest_at_the_step": {"r²SCAN+rVV10": "in the edge", "PBEsol": "in the edge", "RPBE": "in the edge"}, "check_of_the_k_mesh": "On the relaxations' mesh, which is about 1.5 times as coarse each way, PBEsol's binding changes by -25 meV (12%), and its energies relative to the terrace by up to 74 meV.", "log10_of_the_ratio_of_the_best_step_site's_occupancy_to_the_best_terrace_site's": {"25 °C": {"r²SCAN+rVV10": 3.6, "PBEsol": 3.6, "RPBE": 1.7}, "200 °C": {"r²SCAN+rVV10": 2.3, "PBEsol": 2.3, "RPBE": 1.1}, "400 °C": {"r²SCAN+rVV10": 1.6, "PBEsol": 1.6, "RPBE": 0.8}}, "change_in_the_step's_energy_at_this_coverage_meV_per_ang": {"r²SCAN+rVV10": -28, "PBEsol": -28, "RPBE": -13}, "clean_step_energy_from_thicker_slabs_meV_per_ang": {"r²SCAN+rVV10": 132, "PBEsol": 125, "RPBE": 91}, "sites": [{"site": 1, "place": "in the terrace", "nearest_atoms": "6 Cu of the terrace at 2.61 to 2.62 Å and 3 Cu beneath the surface at 2.94 Å", "above_the_terrace's_plane_ang": 0.5, "energy_relative_to_that_in_the_terrace_eV": {"r²SCAN+rVV10": 0.0, "PBEsol": 0.0, "RPBE": 0.0}, "neighbours_from_the_guest_ang": ["Cu 2.55 0.00 -0.55", "Cu -2.55 0.00 -0.55", "Cu -1.28 -2.21 -0.54", "Cu 1.28 -2.21 -0.54", "Cu -1.29 2.21 -0.56", "Cu 1.29 2.21 -0.56", "Cu -1.25 -0.73 -2.55", "Cu 1.25 -0.73 -2.55", "Cu 0.00 1.44 -2.56"]}, {"site": 2, "place": "in the edge", "nearest_atoms": "2 Cu of the edge at 2.61 Å, 1 Cu of the foot at 2.64 Å, 2 Cu beneath the surface at 2.71 Å and 2 Cu of the terrace at 2.72 Å", "energy_relative_to_that_in_the_terrace_eV": {"r²SCAN+rVV10": -0.21, "PBEsol": -0.21, "RPBE": -0.1}, "change_in_the_work_function_eV": {"PBEsol": -0.26}, "neighbours_from_the_guest_ang": ["Cu 2.58 -0.31 -0.30", "Cu -2.58 -0.31 -0.30", "Cu 0.00 1.37 -2.26", "Cu 1.25 -0.85 -2.25", "Cu -1.25 -0.85 -2.25", "Cu 1.26 -2.40 -0.22", "Cu -1.26 -2.40 -0.22"]}, {"site": 3, "place": "in the foot", "nearest_atoms": "1 Cu of the edge at 2.53 Å, 2 Cu of the terrace at 2.57 Å, 2 Cu of the foot at 2.60 Å and 5 Cu beneath the surface at 2.68 to 2.92 Å", "beyond_the_edge_ang": 1.59, "above_the_edge_ang": -1.62, "energy_relative_to_that_in_the_terrace_eV": {"PBEsol": 0.13, "RPBE": 0.03}, "neighbours_from_the_guest_ang": ["Cu 0.00 -1.91 1.65", "Cu 1.30 2.16 -0.50", "Cu -1.30 2.16 -0.50", "Cu 2.56 -0.07 -0.44", "Cu -2.56 -0.07 -0.44", "Cu 1.26 -2.31 -0.48", "Cu -1.26 -2.31 -0.48", "Cu 0.00 1.33 -2.49", "Cu 1.26 -0.85 -2.49", "Cu -1.26 -0.85 -2.49"]}, {"site": 4, "place": "added against the step", "nearest_atoms": "1 Cu of the terrace at 2.58 Å, 2 Cu of the foot at 2.60 Å and 2 Cu of the edge at 2.70 Å", "beyond_the_edge_ang": 2.29, "above_the_edge_ang": 0.05, "energy_relative_to_that_in_the_terrace_eV": {"RPBE": 0.02}, "change_in_the_work_function_eV": {"PBEsol": -0.46}, "neighbours_from_the_guest_ang": ["Cu 0.00 1.40 -2.16", "Cu 1.29 -0.79 -2.12", "Cu -1.29 -0.79 -2.12", "Cu 1.25 -2.39 -0.16", "Cu -1.25 -2.39 -0.16"]}, {"site": 5, "place": "added on the terrace, in an hcp hollow", "nearest_atoms": "3 Cu of the terrace at 2.54 Å", "above_the_terrace's_plane_ang": 2.01, "energy_relative_to_that_in_the_terrace_eV": {"r²SCAN+rVV10": 0.37, "PBEsol": 0.4, "RPBE": 0.48}, "neighbours_from_the_guest_ang": ["Cu 1.28 0.72 -2.07", "Cu -1.28 0.72 -2.07", "Cu 0.00 -1.48 -2.06"]}, {"site": 6, "place": "added on the terrace, in an fcc hollow", "nearest_atoms": "3 Cu of the terrace at 2.53 to 2.54 Å", "above_the_terrace's_plane_ang": 1.99, "energy_above_this_place's_lowest_in_the_relaxations_eV": {"PBEsol": 0.0}}], "clean_slab_in_PBEsol": {"work_function_eV": 4.79, "atom_of_the_terrace": {"neighbours_within_3.0_ang": 9, "filled_d_states'_centre_relative_to_the_Fermi_level_eV": -2.6}, "atom_of_the_foot": {"neighbours_within_3.0_ang": 10, "filled_d_states'_centre_relative_to_the_Fermi_level_eV": -2.67}, "atom_of_the_edge": {"neighbours_within_3.0_ang": 7, "filled_d_states'_centre_relative_to_the_Fermi_level_eV": -2.42}}, "bulk_lattices_ang": {"r²SCAN+rVV10": {"a": 3.571}, "PBEsol": {"a": 3.57}, "RPBE": {"a": 3.677}}, "run_times": ["r²SCAN+rVV10 fit of a bulk lattice, in VASP (1 atoms): 269 s on 16 vCPUs (AMD EPYC).", "PBEsol fit of a bulk lattice, in VASP (1 atoms): 50 s on 16 vCPUs (AMD EPYC).", "RPBE fit of a bulk lattice, in VASP (1 atoms): 55 s on 16 vCPUs (AMD EPYC).", "PBEsol relaxation of a slab, in VASP (28 atoms): 550 s on 16 vCPUs (AMD EPYC).", "PBEsol relaxation of a slab, in VASP, 6 runs (84 to 85 atoms): 1,015 to 1,211 s each on 32 vCPUs (AMD EPYC).", "PBEsol single point of a slab, in VASP, 7 runs (84 to 85 atoms): 493 to 1,072 s each on 32 vCPUs (AMD EPYC, Intel Xeon).", "r²SCAN+rVV10 single point of a slab, in VASP, 5 runs (84 to 85 atoms): 1,369 to 1,888 s each on 32 vCPUs (AMD EPYC, Intel Xeon).", "RPBE single point of a slab, in VASP, 5 runs (84 to 85 atoms): 1,243 to 1,814 s each on 32 vCPUs (AMD EPYC, Intel Xeon)."]}